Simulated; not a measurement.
{"formula": "V6MnAl", "space_group": "Pm-3", "property": "magnetocrystalline anisotropy and orbital moments", "method": {"name": "r²SCAN with spin–orbit coupling, by second variation with a local stand-in for r²SCAN's exchange–correlation kernel in the spins' response", "program": "dft", "known_error": "We haven't tested its orbital moments against measurements."}, "notes": ["Orbital moments are means over a site's atoms, within atomic spheres, in second variation, and positive where parallel to the atom's spin.", "The finest k-mesh has 432 points, with 69 empty bands and a smearing of 0.1 eV.", "The remaining notes are on the crystal's structure and ground state.", "r²SCAN can give a metal moments that are too large, or that the real one lacks, and can choose the wrong order."], "structure": {"cell": {"a": 4.74}, "sites": [["V", "6f", 0.2442, 0, 0.5], ["Mn", "1a", 0, 0, 0], ["Al", "1b", 0.5, 0.5, 0.5]], "relaxed_in": "r²SCAN", "starting_structure": "a guess, made by putting other elements into a known structure and scaling its cell"}, "values": {"anisotropy_constant_MJ_per_m3": null, "orbital_moments_μB": {"spins along a": {"V": -0.007}}}, "ground_state": {"method": "r²SCAN", "program": "dft", "energy_above_hull_meV_per_atom": 54, "magnetic_order": "ferrimagnetic"}, "notes_on_the_results": {"notes": ["Spin–orbit coupling is added to the collinear state by second variation. In r²SCAN the spin moments within atomic spheres are V 0.34, Mn −2.64 μB.", "The crystal and its order are cubic, so to second order in the coupling no direction is favoured. The fourth-order constant that is left isn't calculated. In a metal it is usually some hundredths of a MJ/m³, but can be much more where an atom has a large orbital moment."]}, "run_times": {"this_property": ["r²SCAN single point with force-theorem magnetic anisotropy (8 atoms, 432 k-points, spin-polarised): 46 s on 4 vCPUs (AMD EPYC)."]}}